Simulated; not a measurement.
{"series": "The midpoint of the slip by 1/3[1 -1 0 0] on (0 0 0 1) in hcp Ru(1−x)Pt(x)", "what_changes": "the composition", "about": "These values are gathered from the members' own records, and the series may have further members that aren't given here. A pair of members is compared in the methods that have both. The methods disagree on it if two put it in opposite orders, each by more than any stated margin, and it's otherwise too close to tell if one is within that margin. Signs are counted likewise. A percentage is null where the mean size is within the margin. Agreement between methods doesn't show that they're right.", "quantities": [{"quantity": "the fault's energy, in mJ/m²", "methods_and_checks": ["r²SCAN relaxed a member in the DFT code, with plane waves and PAW, and any other functional is a single point on that structure, scaled to its own volume but for HSE06 and TASK. The energy of slip hasn't been checked against measurements."], "members": [{"member": "x = 0", "r2SCAN": 975.0, "PBEsol": 999.0, "RPBE": 872.0}, {"member": "x = 0.083", "note": "Its 3 quasirandom cells span 1.8 mJ/m².", "r2SCAN": 886.0, "PBEsol": 919.0, "RPBE": 793.0}, {"member": "x = 0.167", "note": "Its 3 quasirandom cells span 5.8 mJ/m².", "r2SCAN": 774.0, "PBEsol": 811.0, "RPBE": 694.0}], "agreement": {"margin": 3.0, "all methods": {"on_each_member's_sign": {"agree": 3, "disagree": 0}, "on_each_pair's_order": {"agree": 3, "disagree": 0}}, "PBEsol against r2SCAN": {"on_each_member's_sign": {"agree": 3, "disagree": 0}, "on_each_pair's_order": {"agree": 3, "disagree": 0}, "mean_difference": 31.3, "mean_absolute_difference_as_percent_of_the_mean_size": 3.6, "mean_absolute_difference_in_changes_between_members_as_percent_of_their_mean_size": 6.5}, "RPBE against r2SCAN": {"on_each_member's_sign": {"agree": 3, "disagree": 0}, "on_each_pair's_order": {"agree": 3, "disagree": 0}, "mean_difference": -92.0, "mean_absolute_difference_as_percent_of_the_mean_size": 10.5, "mean_absolute_difference_in_changes_between_members_as_percent_of_their_mean_size": 11.4}}}]}